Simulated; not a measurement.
{"series": "Ordered monolayers: R = 12,12,12-trifluorododecyl; bare Pt(111); 5.00 molecules per nm²", "what_changes": "the head", "about": "These values are gathered from the members' own records, and the series may have further members that aren't given here. A pair of members is compared in the methods that have both. The methods disagree on it if two put it in opposite orders, each by more than any stated margin, and it's otherwise too close to tell if one is within that margin. Signs are counted likewise. A percentage is null where the mean size is within the margin. Agreement between methods doesn't show that they're right.", "quantities": [{"quantity": "the energy of the equation, per molecule, in eV", "methods_and_checks": ["Plane-wave PAW DFT in VASP 6.6.1, at 0 K with no vibrations. rev-vdW-DF2 relaxed the structures, and r²SCAN+rVV10, optB88-vdW and BEEF-vdW are single points on those. These calculations missed our marks against measured monolayers, as their changes of work function are off by 69 to 87%, mostly too negative, and their energies are unchecked. A second, harder search of 55 random layers found a packing over 0.1 eV lower for 3 of them, by up to 0.3 eV (16%). It moved their changes of work function, which depend strongly on the packing, by about 0.14 eV (12%) on average, and by up to 1.6 eV."], "members": [{"member": "R–COOH → RCOO* + ½ H₂", "rev-vdW-DF2": -1.16, "r²SCAN+rVV10": -1.37, "optB88-vdW": -1.67, "BEEF-vdW": -0.57}, {"member": "R–PO(OH)₂ → RPO₃H* + ½ H₂", "note": "One of the face's Pt has moved by 0.9 Å under the layer, and the values include that change of the face.", "rev-vdW-DF2": -1.7, "r²SCAN+rVV10": -2.02, "optB88-vdW": -2.3, "BEEF-vdW": -0.87}, {"member": "R–SH → RS* + ½ H₂", "rev-vdW-DF2": -2.35, "r²SCAN+rVV10": -2.55, "optB88-vdW": -2.71, "BEEF-vdW": -1.61}], "agreement": {"margin": 0.1, "all methods": {"on_each_member's_sign": {"agree": 3, "disagree": 0}, "on_each_pair's_order": {"agree": 3, "disagree": 0}}, "r²SCAN+rVV10 against rev-vdW-DF2": {"on_each_member's_sign": {"agree": 3, "disagree": 0}, "on_each_pair's_order": {"agree": 3, "disagree": 0}, "mean_difference": -0.243, "mean_absolute_difference_as_percent_of_the_mean_size": 14.0, "mean_absolute_difference_in_changes_between_members_as_percent_of_their_mean_size": 10.1}, "optB88-vdW against rev-vdW-DF2": {"on_each_member's_sign": {"agree": 3, "disagree": 0}, "on_each_pair's_order": {"agree": 3, "disagree": 0}, "mean_difference": -0.49, "mean_absolute_difference_as_percent_of_the_mean_size": 28.2, "mean_absolute_difference_in_changes_between_members_as_percent_of_their_mean_size": 20.2}, "BEEF-vdW against rev-vdW-DF2": {"on_each_member's_sign": {"agree": 3, "disagree": 0}, "on_each_pair's_order": {"agree": 3, "disagree": 0}, "mean_difference": 0.72, "mean_absolute_difference_as_percent_of_the_mean_size": 41.5, "mean_absolute_difference_in_changes_between_members_as_percent_of_their_mean_size": 20.2}}}, {"quantity": "the change of work function, in eV", "methods_and_checks": ["Plane-wave PAW DFT in VASP 6.6.1, at 0 K with no vibrations. rev-vdW-DF2 relaxed the structures, and r²SCAN+rVV10, optB88-vdW and BEEF-vdW are single points on those. These calculations missed our marks against measured monolayers, as their changes of work function are off by 69 to 87%, mostly too negative, and their energies are unchecked. A second, harder search of 55 random layers found a packing over 0.1 eV lower for 3 of them, by up to 0.3 eV (16%). It moved their changes of work function, which depend strongly on the packing, by about 0.14 eV (12%) on average, and by up to 1.6 eV."], "members": [{"member": "R–COOH → RCOO* + ½ H₂", "rev-vdW-DF2": -0.34, "r²SCAN+rVV10": -0.33, "optB88-vdW": -0.27, "BEEF-vdW": -0.12}, {"member": "R–PO(OH)₂ → RPO₃H* + ½ H₂", "note": "One of the face's Pt has moved by 0.9 Å under the layer, and the values include that change of the face.", "rev-vdW-DF2": -0.46, "r²SCAN+rVV10": -0.39, "optB88-vdW": -0.4, "BEEF-vdW": -0.24}, {"member": "R–SH → RS* + ½ H₂", "rev-vdW-DF2": -0.59, "r²SCAN+rVV10": -0.56, "optB88-vdW": -0.54, "BEEF-vdW": -0.39}], "agreement": {"margin": 0.3, "all methods": {"on_each_member's_sign": {"agree": 1, "disagree": 0, "too_close_to_tell": 2}, "on_each_pair's_order": {"agree": 0, "disagree": 0, "too_close_to_tell": 3}}, "r²SCAN+rVV10 against rev-vdW-DF2": {"on_each_member's_sign": {"agree": 3, "disagree": 0}, "on_each_pair's_order": {"agree": 0, "disagree": 0, "too_close_to_tell": 3}, "mean_difference": 0.0367, "mean_absolute_difference_as_percent_of_the_mean_size": 7.9, "mean_absolute_difference_in_changes_between_members_as_percent_of_their_mean_size": null}, "optB88-vdW against rev-vdW-DF2": {"on_each_member's_sign": {"agree": 2, "disagree": 0, "too_close_to_tell": 1}, "on_each_pair's_order": {"agree": 0, "disagree": 0, "too_close_to_tell": 3}, "mean_difference": 0.06, "mean_absolute_difference_as_percent_of_the_mean_size": 12.9, "mean_absolute_difference_in_changes_between_members_as_percent_of_their_mean_size": null}, "BEEF-vdW against rev-vdW-DF2": {"on_each_member's_sign": {"agree": 1, "disagree": 0, "too_close_to_tell": 2}, "on_each_pair's_order": {"agree": 0, "disagree": 0, "too_close_to_tell": 3}, "mean_difference": 0.213, "mean_absolute_difference_as_percent_of_the_mean_size": 46.0, "mean_absolute_difference_in_changes_between_members_as_percent_of_their_mean_size": null}}}]}